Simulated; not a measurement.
{"formula": "NiSc6S4", "space_group": "Cmcm", "property": "plasma frequency and Fermi velocity", "method": {"name": "r²SCAN", "program": "The DFT code and BoltzTraP2 26.3.1", "known_error": "In our tests on 28 metals, its plasma frequencies missed the measured ones by 13% in the median and were mostly too high, most of all in the magnets Fe and FeSn, at 1.7 and 2.6 times the measured."}, "notes": ["BoltzTraP2 interpolated the bands from 1730 irreducible k-points. The sums over the Fermi surface are at 300 K, without spin–orbit coupling. The plasma frequency is Drude's, unscreened. All electrons are taken to have one mean free path λ, which isn't calculated. Correlations that make electrons heavier are left out."], "structure": {"cell": {"a": 3.591, "b": 12.038, "c": 18.669}, "sites": [["Ni", "4c", 0, 0.1662, 0.25], ["Sc", "4a", 0, 0, 0], ["Sc", "4c", 0, 0.8217, 0.25], ["Sc", "8f", 0, 0.274, 0.0914], ["Sc", "8f", 0, 0.4417, 0.6675], ["S", "8f", 0, 0.0845, 0.6256], ["S", "8f", 0, 0.3591, 0.5395]], "relaxed_in": "r²SCAN", "starting_structure": "a guess, made by putting other elements into another crystal's structure, and relaxing or resizing it with learned potentials"}, "values": {"plasma_frequency_eV": 2.32, "rms_fermi_velocity_1e5_m_per_s": 2.87, "resistivity_times_mean_free_path_1e-16_ohm_m2": 28.8, "lowest_plasma_frequency_eV": 2.01, "highest_plasma_frequency_eV": 2.79, "resistivity_times_mean_free_path_along_best_axis_1e-16_ohm_m2": 21.2, "resistivity_times_mean_free_path_along_worst_axis_1e-16_ohm_m2": 38.3}, "ground_state": {"method": "r²SCAN", "program": "dft", "energy_above_hull_meV_per_atom": 3, "magnetic_order": "none"}, "notes_on_the_results": {"notes": ["The plasma frequency is 2.79 eV along a, 2.06 along b and 2.01 along c, with a root mean square of 2.32. On their own k-mesh, these sums have 0.46 states per eV and atom at the Fermi level.", "The resistivity times λ is 21.2 × 10⁻¹⁶ Ω m² along a, 32.4 along c and 38.3 along b, with a harmonic mean of 28.8."]}, "run_times": {"this_property": ["r²SCAN single point with band energies, 10 runs (22 atoms, 216 k-points): from 32 s (bands at 54 k-points) to 1.8 min (bands at 865 k-points) on 16 vCPUs (AMD EPYC), summing to 11 min.", "BoltzTraP2, band interpolation and Boltzmann transport, 5 runs (22 atoms, 10 bands): from 3 s (110 irreducible k-points) to 14 s (1,730 irreducible k-points) on 4 vCPUs (AMD EPYC), summing to 30 s.", "Together these used 3.1 vCPU-hours."]}}